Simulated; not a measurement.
{"title": "Cl dissolved in NiAl, between its sites and at its vacancies", "series": ["Cl in intermetallic compounds, at vacancies", "Cl in intermetallic compounds, between the sites", "Light impurities in NiAl, at Al vacancies", "Light impurities in NiAl, at Ni vacancies", "Light impurities in NiAl, between the sites"], "method": "Plane-wave PAW DFT in VASP 6.6.1, in a neutral periodic cell of the ideal crystal, of fixed size, with no spin–orbit coupling. The supercells have no spin, though PBEsol tested the guest's main structures for a moment. The learned potentials PET-OMat-S 1.0 and PET-MAD-S 1.6 proposed structures and shaped the optimiser's steps, and give none of the values. r²SCAN relaxed them with quicker settings: a coarse 2×2×2 k-mesh, a smearing of 0.2 eV, a cutoff of 400 eV, and softer PAW datasets, some with fewer semicore shells. Those also gave the guest's force constants, by central differences with the host held still. Its final energies are single points at 500 eV, with the recommended or harder datasets, on a 5×5×5 mesh in the coarse mesh's density (Harris's energy), extrapolated from a smearing of 0.1 eV to none. For those each structure was given any symmetry that it had within 0.1 Å, and stretched to those datasets' lattice, which was relaxed at 800 eV. r²SCAN+rVV10, PBEsol and RPBE gave single points at those structures on the coarse mesh, stretched to each one's own lattice (for r²SCAN+rVV10 only to first order, by the pressure), and take r²SCAN's correction for the mesh and its force constants. Each relaxed its own gases and elements.", "search": "Each potential relaxed the guest from starts all over the crystal and within 2.8 Å of each vacancy, and shook the lowest forms. Forms with a neighbour of another element in the vacancy, and the guest at that neighbour's site, were also sought. r²SCAN screened the unlike low ones by single points, and relaxed the likeliest. A lower form can be missed, and the guest meets no other defect or guest. Twenty random cases were searched again, harder and from another seed but with the same potentials. They gave no lower interstitial, and one trap that was 0.04 eV lower. ", "definitions": "A solution energy is that of putting one guest atom in the crystal, in the lowest form found, and is positive where that costs energy. It's static unless it has the zero-point energies, of the guest and the gas alone. At a vacancy the guest may take the empty site or lie beside it, and the removed atom joins its own pure element (face-centred cubic Al; face-centred cubic Ni), so those energies are lower in a crystal that is poor in that element, and the sites are not for one equilibrium. A binding energy is that gained when an interstitial guest meets a vacancy that is already there. A solubility is the guests per host atom in equilibrium with 1 bar of each named gas, for an ideal gas and guests that don't meet. Above about −2 it only says how far the guest's activity must fall for the solution to be dilute, and any compound that the guest forms with the host would cap it. Values at a temperature count the guest's own harmonic vibrations and its equivalent places, but not the host's vibrations, expansion, melting or changes of phase, which can be worth a decade or two. A relaxation volume is the defect's swelling of the crystal at a fixed shape: the rise in the cell's pressure times its volume, over the bulk modulus for an even scaling of the perfect crystal. A free crystal's can differ much where the crystal is anisotropic or its atoms shift under pressure, and a small one even in sign. The strain energy is roughly what the even swelling would release, and hasn't been taken off.", "known_errors": "We found no sound measurement for this sort of guest and host, so these values are unchecked. In tests, a still finer mesh moved solution and binding energies by up to 0.07 eV (6%) in eight cases, harder datasets at 600 eV by up to 0.04 eV (1%) in six, and a self-consistent density moved five solution energies by up to 0.03 eV (1%). Seventeen metals' vacancies were within 3% of a second program's. The fine mesh's own correction can be 0.6 eV (20 to 60%), so the other methods, which borrow it, aren't wholly independent. The cell's size wasn't tested. Relaxation volumes come from the coarse mesh, and were up to 12% off for five interstitials, and probably about 20% for copper's vacancy, though one doubtful test gave 50%.", "doubts": ["Some of these results are doubtful; see the notes after them."], "host": {"name": "NiAl", "structure": "CsCl type", "space_group": "Pm-3m (221)", "r²SCAN lattice constants, Å": [2.862, 2.862, 2.862], "r²SCAN bulk modulus, under a uniform stretch with no relaxation, GPa": 180, "supercell": "108 sites, about 12 Å or more from their images", "formation energy, eV per atom": {"r²SCAN": -0.69, "r²SCAN+rVV10": -0.69, "PBEsol": -0.68, "RPBE": -0.64}, "r²SCAN mean Bader charges, e": {"Ni": -1.88, "Al": 1.88}}, "forms": {"as an interstitial": {"solution energy, eV": {"from Cl₂ gas": {"static": {"r²SCAN": 5.75, "r²SCAN+rVV10": 5.63, "PBEsol": 5.16, "RPBE": 5.47}, "with zero-point energies": {"r²SCAN": 5.8, "r²SCAN+rVV10": 5.68, "PBEsol": 5.21, "RPBE": 5.52}}, "from HCl, leaving H₂": {"static": {"r²SCAN": 6.73, "r²SCAN+rVV10": 6.6, "PBEsol": 6.1, "RPBE": 6.38}, "with zero-point energies": {"r²SCAN": 6.75, "r²SCAN+rVV10": 6.61, "PBEsol": 6.12, "RPBE": 6.4}}}, "agreement": "r²SCAN, r²SCAN+rVV10, PBEsol and RPBE put the static solution energy from Cl₂ gas from 5.16 to 5.75 eV, a spread of 10% of r²SCAN's value.", "log₁₀ of the solubility in this form": {"under Cl₂": {"100 °C": {"r²SCAN": -82.4, "r²SCAN+rVV10": -80.7, "PBEsol": -74.4, "RPBE": -78.6}, "400 °C": {"r²SCAN": -47.5, "r²SCAN+rVV10": -46.6, "PBEsol": -43.1, "RPBE": -45.5}, "800 °C": {"r²SCAN": -31.3, "r²SCAN+rVV10": -30.7, "PBEsol": -28.5, "RPBE": -30.0}}, "under HCl and H₂": {"100 °C": {"r²SCAN": -95.7, "r²SCAN+rVV10": -93.9, "PBEsol": -87.2, "RPBE": -91.1}, "400 °C": {"r²SCAN": -55.1, "r²SCAN+rVV10": -54.1, "PBEsol": -50.4, "RPBE": -52.5}, "800 °C": {"r²SCAN": -36.2, "r²SCAN+rVV10": -35.6, "PBEsol": -33.2, "RPBE": -34.6}}}, "r²SCAN's lowest form": {"form": "The guest lies 1.58 Å from the nearest site, which is one of Al.", "guest's nearest atoms' distances, Å": {"Ni": [2.07, 2.07], "Al": [2.12, 2.12]}, "guest's Bader charge, e": -1.12, "guest's Bader volume, Å³": 15.2, "quanta of the guest's vibrations, meV": [39, 43, 50], "relaxation volume, Å³": 25.8, "strain energy of the fixed cell, eV": 0.29, "atoms around the guest (x y z from it, Å)": "Ni 1.03 -1.79 0.00; Ni 1.03 1.79 0.00; Al -0.93 0.00 1.90; Al -0.93 0.00 -1.90; Ni -2.26 1.49 0.00; Ni -2.26 -1.49 0.00; Al 2.28 0.00 -1.48; Al 2.28 0.00 1.48; Al -0.67 -2.88 -1.44; Al -0.67 -2.88 1.44; Al -0.67 2.88 -1.44; Al -0.67 2.88 1.44; Ni 0.78 1.41 2.91; Ni 0.78 -1.41 2.91; Ni 0.78 1.41 -2.91; Ni 0.78 -1.41 -2.91"}}, "at the Al vacancy": {"lone vacancy's formation energy, eV": {"r²SCAN": 2.31, "r²SCAN+rVV10": 2.35, "PBEsol": 2.21, "RPBE": 2.06}, "solution energy, with the making of the vacancy, eV": {"from Cl₂ gas": {"static": {"r²SCAN": 4.1, "r²SCAN+rVV10": 3.94, "PBEsol": 3.55, "RPBE": 3.93}, "with zero-point energies": {"r²SCAN": 4.11, "r²SCAN+rVV10": 3.95, "PBEsol": 3.56, "RPBE": 3.94}}, "from HCl, leaving H₂": {"static": {"r²SCAN": 5.08, "r²SCAN+rVV10": 4.91, "PBEsol": 4.49, "RPBE": 4.84}, "with zero-point energies": {"r²SCAN": 5.06, "r²SCAN+rVV10": 4.89, "PBEsol": 4.46, "RPBE": 4.82}}}, "binding energy, eV": {"static": {"r²SCAN": 3.96, "r²SCAN+rVV10": 4.04, "PBEsol": 3.82, "RPBE": 3.6}, "with zero-point energies": {"r²SCAN": 4.0, "r²SCAN+rVV10": 4.08, "PBEsol": 3.86, "RPBE": 3.64}}, "agreement": "r²SCAN, r²SCAN+rVV10, PBEsol and RPBE put the static binding energy from 3.60 to 4.04 eV, a spread of 11% of r²SCAN's value.", "log₁₀ of the vacancies per host atom that would trap half of the guests": {"100 °C": {"r²SCAN": -53.9, "r²SCAN+rVV10": -54.9, "PBEsol": -52.0, "RPBE": -49.0}, "400 °C": {"r²SCAN": -30.0, "r²SCAN+rVV10": -30.5, "PBEsol": -28.9, "RPBE": -27.3}, "800 °C": {"r²SCAN": -18.9, "r²SCAN+rVV10": -19.3, "PBEsol": -18.2, "RPBE": -17.2}}, "the lone vacancy, in r²SCAN": "Its lowest form found isn't the plain one. Site with no atom of its own within 0.7 Å: Ni (2.5 Å from the emptied site). An atom of Ni (0.1 Å from the emptied site) stands on a site of Al.", "in r²SCAN": {"form": "The guest is on a site of Al, 0.43 Å from its centre.", "guest's nearest atoms' distances, Å": {"Ni": [2.37, 2.37, 2.37, 2.37, 2.83, 2.83, 2.83, 2.83], "Al": [2.54, 2.94, 2.94, 2.94, 2.94]}, "guest's Bader charge, e": -0.71, "guest's Bader volume, Å³": 15.4, "quanta of the guest's vibrations, meV": [18, 18, 18], "relaxation volume, Å³": 6.7, "strain energy of the fixed cell, eV": 0.02, "atoms around the guest (x y z from it, Å)": "Ni 1.50 -1.05 -1.50; Ni -1.50 -1.05 -1.50; Ni 1.50 -1.05 1.50; Ni -1.50 -1.05 1.50; Al 0.00 -2.54 0.00; Ni -1.48 1.91 -1.48; Ni 1.48 1.91 1.48; Ni -1.48 1.91 1.48; Ni 1.48 1.91 -1.48; Al -2.91 0.45 0.00; Al 0.00 0.45 2.91; Al 0.00 0.45 -2.91; Al 2.91 0.45 0.00; Al 0.00 3.27 0.00"}}, "at the Ni vacancy": {"lone vacancy's formation energy, eV": {"r²SCAN": 1.12, "r²SCAN+rVV10": 1.15, "PBEsol": 1.15, "RPBE": 1.06}, "solution energy, with the making of the vacancy, eV": {"from Cl₂ gas": {"static": {"r²SCAN": 3.76, "r²SCAN+rVV10": 3.59, "PBEsol": 3.22, "RPBE": 3.65}, "with zero-point energies": {"r²SCAN": 3.77, "r²SCAN+rVV10": 3.59, "PBEsol": 3.22, "RPBE": 3.65}}, "from HCl, leaving H₂": {"static": {"r²SCAN": 4.74, "r²SCAN+rVV10": 4.56, "PBEsol": 4.16, "RPBE": 4.56}, "with zero-point energies": {"r²SCAN": 4.71, "r²SCAN+rVV10": 4.53, "PBEsol": 4.13, "RPBE": 4.53}}}, "binding energy, eV": {"static": {"r²SCAN": 3.1, "r²SCAN+rVV10": 3.19, "PBEsol": 3.09, "RPBE": 2.89}, "with zero-point energies": {"r²SCAN": 3.15, "r²SCAN+rVV10": 3.23, "PBEsol": 3.13, "RPBE": 2.93}}, "agreement": "r²SCAN, r²SCAN+rVV10, PBEsol and RPBE put the static binding energy from 2.89 to 3.19 eV, a spread of 10% of r²SCAN's value.", "log₁₀ of the vacancies per host atom that would trap half of the guests": {"100 °C": {"r²SCAN": -42.7, "r²SCAN+rVV10": -43.8, "PBEsol": -42.5, "RPBE": -39.8}, "400 °C": {"r²SCAN": -23.9, "r²SCAN+rVV10": -24.6, "PBEsol": -23.8, "RPBE": -22.3}, "800 °C": {"r²SCAN": -15.3, "r²SCAN+rVV10": -15.7, "PBEsol": -15.2, "RPBE": -14.3}}, "in r²SCAN": {"form": "The guest is on a site of Ni, 0.0 Å from its centre.", "guest's nearest atoms' distances, Å": {"Al": [2.58, 2.58, 2.58, 2.58, 2.58, 2.58, 2.58, 2.58], "Ni": [2.97, 2.97, 2.97, 2.97, 2.97, 2.97]}, "guest's Bader charge, e": -1.2, "guest's Bader volume, Å³": 17.7, "quanta of the guest's vibrations, meV": [14, 14, 14], "relaxation volume, Å³": 10.3, "strain energy of the fixed cell, eV": 0.05, "atoms around the guest (x y z from it, Å)": "Al -1.49 1.49 1.49; Al 1.49 -1.49 1.49; Al -1.49 -1.49 -1.49; Al -1.49 -1.49 1.49; Al 1.49 1.49 -1.49; Al 1.49 1.49 1.49; Al -1.49 1.49 -1.49; Al 1.49 -1.49 -1.49; Ni 0.00 0.00 2.97; Ni -2.97 0.00 0.00; Ni 0.00 -2.97 0.00; Ni 2.97 0.00 0.00; Ni 0.00 0.00 -2.97; Ni 0.00 2.97 0.00"}}}, "notes_on_the_results": {"doubts": ["The fixed cell holds 0.29 eV of strain with the lowest interstitial, and in a larger one its energy would probably be lower by half of that or more."]}, "run_times": ["a perfect crystal, relaxed in r²SCAN in VASP, 4 runs (1 to 2 atoms): 49 to 99 s each on 32 vCPUs (AMD EPYC).", "a perfect crystal, relaxed in PBEsol in VASP, 3 runs (1 to 2 atoms): 27 to 43 s each on 32 vCPUs (AMD EPYC, Intel Xeon).", "a perfect crystal, relaxed in RPBE in VASP, 3 runs (1 to 2 atoms): 27 to 74 s each on 32 vCPUs (AMD EPYC, Intel Xeon).", "a perfect crystal, relaxed in r²SCAN+rVV10 in VASP, 3 runs (1 to 2 atoms): 52 to 110 s each on 32 vCPUs (AMD EPYC, Intel Xeon).", "a reference gas, relaxed in r²SCAN in VASP, with its vibrations, 3 runs (2 atoms): 197 to 272 s each on 16 vCPUs (AMD EPYC).", "a reference gas, relaxed in PBEsol in VASP, with its vibrations, 3 runs (2 atoms): 118 to 195 s each on 16 vCPUs (AMD EPYC).", "a reference gas, relaxed in RPBE in VASP, with its vibrations, 3 runs (2 atoms): 90 to 118 s each on 16 vCPUs (AMD EPYC).", "a reference gas, relaxed in r²SCAN+rVV10 in VASP, with its vibrations, 3 runs (2 atoms): 550 to 918 s each on 16 vCPUs (AMD EPYC).", "single points in r²SCAN and r²SCAN+rVV10 in VASP, with Bader charges by critic2, and r²SCAN's levels on the fine mesh, 7 runs (107 to 109 atoms): 1,310 to 3,797 s each on 32 vCPUs (AMD EPYC, Intel Xeon).", "a PBEsol single point in VASP, on the coarse mesh, 7 runs (107 to 109 atoms): 462 to 722 s each on 16 vCPUs (AMD EPYC, Intel Xeon).", "a RPBE single point in VASP, on the coarse mesh, 7 runs (107 to 109 atoms): 502 to 985 s each on 16 vCPUs (AMD EPYC, Intel Xeon).", "a search for forms and paths with the learned potential PET-OMat-S 1.0, which only proposes structures (109 atoms): 569 s on 8 vCPUs (AMD EPYC).", "a search for forms and paths with the learned potential PET-MAD-S 1.6, which only proposes structures (109 atoms): 746 s on 8 vCPUs (AMD EPYC).", "the choice of the next runs, with any further paths from the learned potential PET-OMat-S 1.0, 3 runs: 2 s each on 4 vCPUs (AMD EPYC).", "a r²SCAN single point in VASP, to screen a proposed structure, 15 runs (107 to 109 atoms): 452 to 1,030 s each on 16 vCPUs (AMD EPYC, Intel Xeon).", "a r²SCAN relaxation in VASP, with the guest's force constants, 6 runs (108 to 109 atoms): 1,543 to 3,373 s each on 32 vCPUs (AMD EPYC, Intel Xeon).", "a r²SCAN search for a saddle in VASP, with the guest's force constants and a descent to its ends (109 atoms): 3,261 s on 32 vCPUs (AMD EPYC).", "PBEsol single points in VASP, with and without spin, 4 runs (108 to 109 atoms): 1,365 to 2,336 s each on 16 vCPUs (AMD EPYC).", "a search for single sites' forms with the learned potential PET-MAD-S 1.6, which only proposes structures, 2 runs (107 atoms): 246 to 371 s each on 4 vCPUs (AMD EPYC).", "a search for single sites' forms with the learned potential PET-OMat-S 1.0, which only proposes structures, 2 runs (107 atoms): 236 to 317 s each on 4 vCPUs (AMD EPYC).", "a r²SCAN relaxation in VASP, 2 runs (107 atoms): 1,258 to 2,223 s each on 32 vCPUs (AMD EPYC).", "a search for the guest's forms at a vacancy with the learned potential PET-OMat-S 1.0, which only proposes structures, 4 runs (108 atoms): 81 to 183 s each on 8 vCPUs (AMD EPYC, Intel Xeon).", "a search for the guest's forms at a vacancy with the learned potential PET-MAD-S 1.6, which only proposes structures, 2 runs (108 atoms): 146 to 416 s each on 8 vCPUs (AMD EPYC, Intel Xeon)."]}